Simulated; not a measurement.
{"formula": "SrPt2AlSn", "space_group": "P4/nmm", "property": "plasma frequency and Fermi velocity", "method": {"name": "r²SCAN", "program": "The DFT code and BoltzTraP2 26.3.1", "known_error": "In our tests on 28 metals, its plasma frequencies missed the measured ones by 13% in the median and were mostly too high, most of all in the magnets Fe and FeSn, at 1.7 and 2.6 times the measured."}, "notes": ["BoltzTraP2 interpolated the bands from 1560 irreducible k-points. The sums over the Fermi surface are at 300 K, without spin–orbit coupling. The plasma frequency is Drude's, unscreened. All electrons are taken to have one mean free path λ, which isn't calculated. Correlations that make electrons heavier are left out."], "caution": "The crystal's structure or ground state is in some doubt; see the notes after the results.", "values": {"plasma_frequency_eV": 4.79, "rms_fermi_velocity_1e5_m_per_s": 5.74, "resistivity_times_mean_free_path_1e-16_ohm_m2": 12.8, "lowest_plasma_frequency_eV": 3.34, "highest_plasma_frequency_eV": 5.37, "resistivity_times_mean_free_path_along_best_axis_1e-16_ohm_m2": 10.1, "resistivity_times_mean_free_path_along_worst_axis_1e-16_ohm_m2": 28.0}, "structure": {"origin_choice": 2, "cell": {"a": 4.43, "c": 10.934}, "sites": [["Sr", "2c", 0.25, 0.25, 0.2556], ["Pt", "2a", 0.75, 0.25, 0], ["Pt", "2c", 0.25, 0.25, 0.6156], ["Al", "2b", 0.75, 0.25, 0.5], ["Sn", "2c", 0.25, 0.25, 0.8644]], "relaxed_in": "r²SCAN", "starting_structure": "a guess, made by putting other elements into a known structure and scaling its cell"}, "ground_state": {"method": "r²SCAN", "program": "dft", "energy_above_hull_meV_per_atom": 77, "magnetic_order": "none"}, "notes_on_the_results": {"notes": ["The plasma frequency is 5.37 eV in the ab plane and 3.34 along c, with a root mean square of 4.79. On their own k-mesh, these sums have 0.57 states per eV and atom at the Fermi level.", "The resistivity times λ is 10.1 × 10⁻¹⁶ Ω m² in the ab plane and 28.0 along c, with a harmonic mean of 12.8.", "The remaining notes are on the crystal's structure and ground state.", "The crystal's relaxation moved far from the starting structure."]}, "run_times": {"this_property": ["r²SCAN single point with band energies (10 atoms, 200 k-points, bands at 50 k-points): 17 s on 4 vCPUs (AMD EPYC).", "r²SCAN single point with band energies, 9 runs (10 atoms, 200 k-points): from 10 s (bands at 105 k-points) to 24 s (bands at 320 k-points) on 16 vCPUs, summing to 2.8 min.", "BoltzTraP2, band interpolation and Boltzmann transport, 5 runs (10 atoms, 9 bands): from 5 s (50 irreducible k-points) to 18 s (1,560 irreducible k-points) on 4 vCPUs (AMD EPYC), summing to 39 s.", "Together these used 49 vCPU-minutes."]}}